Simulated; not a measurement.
{"formula": "FrKI2", "space_group": "R-3m", "property": "Bader charges", "method": {"name": "r²SCAN+rVV10, with Bader's analysis of the density", "program": "our DFT code", "known_error": "In our tests on over 100 crystals, our DFT code's and VASP's mean charges of an element differed by 0.01 e in the median, and by about 0.3 e at most, in perchlorates, where our DFT code's match a calculation with all the electrons."}, "notes": ["A Bader charge is not an oxidation state: in a salt it's usually smaller, and in an alloy it also counts how the atoms share the space.", "Our own script averages the atoms' charges, and gives any maximum of the density on a bond between two like atoms of a non-metal or metalloid to those atoms.", "The values leave out spin–orbit coupling.", "The remaining notes are on the crystal's structure and ground state.", "Nearly all the compounds of Fr from which the hull is built are copies of like elements' compounds, so a missing competing phase is likelier than usual.", "The gap of a halide in r²SCAN+rVV10 is typically 25 to 35% too narrow, by our tests.", "With spin–orbit coupling a gap in r²SCAN+rVV10 is usually too narrow, so it needn't be nearer the real one than the gap without."], "structure": {"cell": {"a": 5.177, "c": 26.215}, "sites": [["Fr", "3a", 0, 0, 0], ["K", "3b", 0, 0, 0.5], ["I", "6c", 0, 0, 0.2393]], "relaxed_in": "r²SCAN+rVV10", "starting_structure": "a guess, made by putting other elements into another crystal's structure, with its cell estimated from like compounds, by learned potentials and a fit to DFT's volumes"}, "values": {"mean_charges_e": {"Fr": 0.81, "K": 0.83, "I": -0.82}, "mean_basin_volumes_Å3": {"Fr": 47.0, "K": 23.6, "I": 63.5}}, "ground_state": {"method": "r²SCAN+rVV10", "program": "our DFT code", "energy_above_hull_meV_per_atom": 38, "magnetic_order": "none"}, "notes_on_the_results": {"notes": ["The basins leave out 3% of the cell, where the density is under 0.001 electrons per bohr³."]}, "run_times": {"this_property": ["Our DFT code, r²SCAN+rVV10 single point with Bader charges (4 atoms, 196 k-points): 19 s on 4 vCPUs (Intel Xeon)."]}}